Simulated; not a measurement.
{"material": "amorphous As₂₆Si₂₀S₅₄", "family": "chalcogenide glasses", "design": {"Ge": 0, "As": 26, "Sb": 0, "Si": 20, "Ga": 0, "chalcogens": {"S": 100}}, "nominal_atomic_percent": {"As": 26, "Si": 20, "S": 54.0}, "method": "One small cell of this glass, which a learned potential quenched from the melt. r²SCAN-D3 in the DFT code relaxed the atoms without spin, in a cell whose volume the potential had set, and HSE06 was run on the result. A gap lies between a cell's highest filled and lowest empty levels at Γ. The gap without tail states leaves about four orbitals per hundred atoms out of each band. The formation energy is from the elements' crystals, with no correction. The quench is many orders of magnitude faster than any real melt's, and the glass has no hydrogen or pores, so a deposited film may be denser or lighter. This composition may crystallise or unmix when it is really melted. In tests r²SCAN-D3 lowered the potential's resting cells by 20 to 75 meV/atom, so the potential's structures are approximate.", "check_against_measurements": "None of these values has been checked against measurements.", "atoms_in_the_cell": {"As": 20, "S": 42, "Si": 16}, "shows_crystalline_order": false, "formation_energy_ev_per_atom": -0.395, "r2scan_gap_ev": 1.777, "r2scan_gap_without_tail_states_ev": 2.425, "hse06_gap_ev": 2.272, "hse06_gap_without_tail_states_ev": 3.01, "relaxation": {"converged": true, "steps": 10, "energy_change_ev": -1.14, "largest_force_left_ev_per_angstrom": 0.05}, "structure_from_the_learned_potential": {"cubic_cell_side_angstrom": 13.275, "positions_angstrom": {"As": [[1.862, 7.895, 5.582], [9.864, 1.049, 5.604], [0.465, 9.684, 6.658], [3.298, 2.953, 3.792], [7.645, 1.616, 6.5], [6.747, 13.271, 4.717], [9.88, 11.862, 6.182], [5.326, 5.072, 1.422], [8.066, 4.045, 7.669], [5.405, 7.32, 2.592], [10.006, 11.399, 3.73], [5.646, 5.399, 12.251], [4.498, 1.329, 2.339], [8.857, 0.311, 3.454], [3.413, 13.023, 4.027], [0.741, 6.856, 12.792], [7.636, 12.981, 8.317], [3.22, 8.188, 1.705], [1.252, 8.618, 3.243], [7.425, 11.522, 6.321]], "S": [[4.657, 9.998, 8.473], [0.298, 6.324, 6.128], [5.667, 3.105, 12.36], [5.474, 0.174, 8.758], [1.16, 9.095, 8.741], [3.104, 4.674, 0.885], [0.211, 2.743, 1.632], [7.643, 0.55, 11.504], [1.204, 13.166, 3.43], [7.424, 4.261, 4.022], [10.909, 0.122, 13.02], [12.645, 3.544, 12.041], [8.285, 9.935, 3.393], [10.334, 5.023, 9.889], [8.499, 10.839, 13.083], [11.141, 8.478, 4.745], [0.052, 3.605, 8.906], [10.266, 3.421, 2.558], [1.552, 6.152, 10.786], [2.631, 12.082, 9.917], [11.817, 7.173, 12.416], [11.414, 10.434, 10.984], [2.026, 11.34, 6.487], [8.187, 10.848, 9.6], [12.651, 5.871, 2.823], [4.713, 6.412, 4.53], [2.908, 10.076, 2.861], [13.049, 2.845, 4.842], [2.702, 2.859, 10.945], [3.453, 1.49, 5.502], [5.473, 11.341, 11.691], [11.662, 10.275, 0.93], [7.314, 3.335, 9.678], [10.647, 1.478, 9.764], [9.385, 3.055, 12.612], [10.485, 5.187, 5.49], [7.846, 7.523, 5.777], [6.055, 4.879, 7.078], [1.166, 9.068, 12.419], [9.158, 6.737, 2.49], [3.15, 1.137, 0.538], [7.863, 5.937, 12.049]], "Si": [[7.569, 11.695, 11.382], [11.644, 3.347, 10.156], [0.982, 4.104, 10.773], [4.715, 11.722, 9.738], [8.679, 4.274, 11.018], [2.602, 10.603, 8.393], [9.661, 1.181, 11.652], [9.101, 8.107, 4.123], [12.31, 3.767, 3.055], [11.988, 6.518, 4.749], [3.604, 3.004, 12.886], [12.348, 9.221, 12.488], [1.131, 1.999, 3.407], [6.61, 5.82, 5.274], [9.386, 4.976, 3.672], [10.553, 11.305, 12.718]]}}, "structure_relaxed_by_dft": {"cubic_cell_side_angstrom": 13.275, "positions_angstrom": {"As": [[1.938, 8.302, 5.365], [9.912, 0.987, 5.81], [0.511, 10.13, 6.366], [3.326, 3.229, 3.865], [7.666, 1.38, 6.772], [6.735, 13.223, 4.998], [9.918, 11.806, 6.414], [5.528, 5.368, 1.243], [7.881, 3.841, 7.394], [5.386, 7.564, 2.446], [10.091, 11.565, 3.943], [5.685, 5.505, 12.028], [4.685, 1.639, 2.524], [8.771, 0.375, 3.664], [3.661, 13.243, 4.132], [0.464, 6.673, 12.548], [7.583, 12.653, 8.644], [3.239, 8.297, 1.466], [1.322, 8.75, 2.959], [7.503, 11.377, 6.493]], "S": [[4.36, 9.694, 8.859], [0.518, 6.62, 6.015], [5.746, 3.233, 12.362], [5.346, 13.104, 8.928], [0.785, 9.283, 8.474], [3.297, 4.847, 0.812], [0.386, 2.825, 1.571], [7.568, 0.283, 11.654], [1.438, 0.051, 3.536], [7.616, 4.257, 4.151], [10.714, 0.077, 0.005], [12.495, 3.524, 12.009], [8.44, 10.062, 3.447], [10.32, 4.701, 9.54], [8.454, 10.545, 13.233], [11.226, 8.571, 4.723], [0.068, 3.145, 8.892], [10.392, 3.512, 2.41], [1.282, 5.987, 10.533], [2.49, 11.968, 10.23], [11.539, 7.194, 12.217], [11.318, 10.59, 11.056], [2.182, 11.623, 6.727], [7.85, 10.533, 9.762], [12.783, 6.01, 2.744], [4.821, 6.49, 4.354], [2.874, 10.297, 2.435], [13.076, 2.995, 4.752], [2.632, 2.718, 11.065], [3.734, 1.742, 5.56], [5.318, 11.162, 12.034], [11.647, 10.159, 0.987], [7.205, 3.167, 9.462], [10.654, 1.157, 9.913], [9.183, 3.022, 12.457], [10.679, 5.238, 5.426], [7.988, 7.509, 5.74], [5.955, 4.965, 6.97], [1.024, 8.877, 12.271], [9.226, 6.803, 2.465], [3.414, 1.26, 0.672], [7.901, 5.947, 11.633]], "Si": [[7.404, 11.403, 11.6], [11.601, 3.084, 10.118], [0.897, 3.901, 10.729], [4.567, 11.465, 10.046], [8.618, 4.163, 10.718], [2.44, 10.607, 8.589], [9.545, 1.039, 11.761], [9.206, 8.186, 4.084], [12.436, 3.888, 2.931], [12.14, 6.622, 4.699], [3.696, 3.083, 12.902], [12.201, 9.199, 12.414], [1.264, 2.151, 3.416], [6.674, 5.903, 5.199], [9.526, 5.022, 3.621], [10.448, 11.256, 12.895]]}}, "run_times": ["a learned potential's quench at 0.5 K/ps in LAMMPS, 4 melts to a run, 4 runs (400 atoms): 6,950 to 7,787 s each on 4 vCPUs (AMD EPYC).", "a learned potential's quench of 6 small cells in LAMMPS (78 atoms): 305 s on 4 vCPUs (AMD EPYC).", "r²SCAN-D3 relaxation, 6 runs (77 to 82 atoms): 52 to 252 s each on 16 vCPUs (AMD EPYC).", "r²SCAN-D3 single point, 6 runs (77 to 82 atoms): 6 to 16 s each on 16 vCPUs (AMD EPYC, Intel Xeon).", "HSE06 single point, 6 runs (77 to 82 atoms): 18 to 36 s each on 16 vCPUs (AMD EPYC)."]}